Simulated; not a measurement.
{"material": "Pm-3m BaNbO₃(110) on P-4m2 Ga₂AsP(100) [zincblende (110)]", "family": "metals on semiconductors and insulators", "design": {"substrate": "Ga2AsP", "film": "BaNbO3", "fit": 1}, "method": "One abrupt interface between two stoichiometric slabs in vacuum, at 0 K, with the film strained to the substrate. Indices are on the axes of each space group's standard setting. Each crystal was relaxed beforehand in r²SCAN+rVV10 in VASP. The learned potential PET-MAD ranked its faces and endings, and with D3 chose the arrangement, and but for magnetic metals and some other magnets set the film's thinning and inner displacements and each slab's far face, which DFT holds as they are. r²SCAN+rVV10 in our DFT code (PAW, 480 eV, dipole correction) relaxed up to 6 Å on each side of the interface, and the same atoms of each slab alone, for up to three pairs of endings. The values are those of the pair with the highest work of separation less the cost of its two cuts, which is the potential's less what the bare slabs gain in DFT. Band edges are those of the unstrained bulk crystals in HSE06, plus any spin–orbit shift from r²SCAN in VASP, lined up by the atoms' potentials in each slab's middle, and followed to the interface along any field there.", "check_against_measurements": {"summary": "The barriers were compared with published measurements on 249 pairs, whatever face was measured and with a pair's two barriers related by its measured gap, and were 0.45 eV off for electrons and 0.53 for holes (root mean square), with the largest misses on wide gaps. Their differences between two substrates under one metal beat predicting none, though for electrons only narrowly without the gaps of over 5 eV, but those between two metals on one substrate didn't: they were 0.44 eV off against 0.38, though 70% of those measured at 0.2 eV or more had the right sign. The works were compared with those of 62 pairs, mostly from liquid drops on ceramics or glass and then raised by 28% (the median by which the solid metals' calculated surface energies exceed their liquids' measured surface tensions), and were 0.76 J/m² too high on average, most of all on nitrides, SiC and diamond, and their differences were worse than predicting none (1.04 against 0.54 J/m²). The dipole is unchecked. Where two metals' barriers were calculated to differ by 0.65 eV or more, the measured difference was typically a third of that, so a ranking of metals is the calculation's, and may not hold in real contacts. The 25 electron barriers that were calculated at 0.6 eV or less, with 1.5 eV or more for holes, were 0.5 eV too low on average. About a fifth of the library was added after this comparison: most of its magnets, ordered alloys and semimetals, every crystal of over 24 atoms, and those with Pr, Nd or a noble gas. Eleven electron barriers with those metals, seven of them Cr's, were then 0.77 eV off, or 0.43 without Cr on BN, which was 2.2 eV too low. Three more were stopped unfinished.", "properties": {"electron barrier": {"bar": "missed, with an error in a change of substrate of 0.63 eV, against a bar of 0.40 and 1.31 for predicting no change", "least_change_taken_as_resolved": "0.65 eV"}, "hole barrier": {"bar": "missed, with an error in a change of substrate of 0.80 eV, against a bar of 0.40 and 1.71 for predicting no change", "least_change_taken_as_resolved": "0.8 eV"}}, "failed": {"a barrier's change between two metals on one substrate": "an error of 0.44 eV, against a bar of 0.40 and 0.38 for predicting no change", "work of separation": "an error in a change of 1.04 J/m², against a bar of 0.45 and 0.54 for predicting no change"}}, "known_limit": "Against measurements of liquid metals on crystals with a gap, this method's works of separation did worse than predicting no change. They are those of ideal, clean faces, and can be many times the measured ones, above all on diamond, SiC and nitrides.", "warnings": ["Under this face, Ga₂AsP's ordered cell has planes with unlike shares of As and P, where a random alloy's are alike. So its bare levels and the values belong to this ordering and ending, and needn't be the alloy's.", "BaNbO₃ is taken to have no magnetic order, and so has no spin here, whether or not r²SCAN would give it a moment.", "Ga₂AsP is a small ordered cell, which stands for a crystal whose mixed atoms are usually disordered. Its gap and band edges may differ from a random one's by a few tenths of an eV.", "Nothing tests how far the two crystals would react in time, or whether this interface could be grown. Other faces, endings or oxygen contents can give very different values."], "substrate": {"formula": "Ga2AsP", "space_group": "P-4m2", "lattice_lengths_A": [3.912, 3.912, 5.561], "face": "(100)", "cells_in_the_ending": 1, "outer_planes_before_relaxing": "GaP, GaAs at 2.0 Å", "on_the_relaxed_bare_face": "each element's outermost atom lies at a depth of 0.0 Å for P, 0.5 Å for Ga and 2.1 Å for As", "hse06_gap_eV": 1.76, "r2scan_rvv10_gap_without_spin_orbit_coupling_eV": 1.45, "spin_orbit_coupling_included": true, "bare_ionisation_energy_eV": 5.4, "bare_electron_affinity_eV": 3.64}, "film": {"formula": "BaNbO3", "space_group": "Pm-3m", "lattice_lengths_A": [4.087, 4.087, 4.087], "face": "(110)", "cells_in_the_ending": 1, "outer_planes_before_relaxing": "O, BaNbO at 1.4 Å, O₂ at 2.9 Å (the cut goes through a plane of O₂, and leaves it partly filled, with O)", "on_the_relaxed_bare_face": "each element's outermost atom lies at a depth of 0.0 Å for O, 1.1 Å for Ba and 1.3 Å for Nb", "note": "The lattice lengths are the unstrained crystal's, and the bare levels the strained film's.", "bare_work_function_eV": 3.46}, "fit": "1 cell of BaNbO₃(110) on 1 of Ga₂AsP(100), with [001] along [010], in 21.8 Å² and 44 atoms; the film is strained by −3.8% and −4.3% in the plane and +3.4% along its normal", "values": {"electron_barrier_eV": 0.78, "hole_barrier_eV": 0.98, "work_of_separation_J_per_m2": 1.32, "shortest_distance_across_A": 1.97, "interface_dipole_eV": -0.96}, "standard_errors": {}, "definitions": {"electron_barrier_eV": "The substrate's conduction edge less the Fermi level.", "hole_barrier_eV": "The Fermi level less the substrate's valence edge.", "work_of_separation_J_per_m2": "The energy to part the interface into two relaxed slabs, with the film still strained.", "shortest_distance_across_A": "The shortest distance between an atom of the substrate and one of the film.", "interface_dipole_eV": "How far joining raises the film's levels against the substrate's, from where a common vacuum level puts them."}, "search": ["the learned potential PET-MAD, with D3's dispersion, relaxed 32 placings of 2 pairs of endings, and has a work of separation of 1.33 J/m² for this one", "Ga₂AsP ends, before relaxing and in one cell of its face, in GaP, GaAs at 2.0 Å", "BaNbO₃ ends, before relaxing and in one cell of its face, in O, BaNbO at 1.4 Å, O₂ at 2.9 Å (the cut goes through a plane of O₂, and leaves it partly filled, with O)", "Ga₂AsP's indices are on its ordered cell's axes, and its (100) is the (110) face of its parent zincblende"], "other_endings": ["in the same DFT with Ga₂AsP ending in GaAs, GaP at 2.0 Å, which ranks 0.08 J/m² behind: electron barrier 0.70 eV, hole barrier 1.06 eV, dipole −0.86 eV and work of separation 1.23 J/m², with a bare ionisation energy of 5.38 eV for Ga₂AsP and O–Ga nearest across (its joined cell's furthest atom, of O, moved 0.29 Å)"], "bonding": "shortest distance across 1.97 Å (O–Ga, the film's atom first); contacts within 1.17 times their covalent radii and 0.7 Å of both atoms' shortest: O–Ga 4.6 per nm² at 1.97 Å, Nb–P 4.6 per nm² at 3.11 Å, Ba–P 4.6 per nm² at 3.26 Å", "structure": {"cell_A": [[3.912, 0.0, 0.0], [0.0, 5.561, 0.0], [0.0, 0.0, 48.0]], "symbols": "Ga As Ga P Ga As Ga P Ga As Ga P Ga As Ga P Ga As Ga P Ga As Ga P O Ba Nb O O O Ba Nb O O O Ba Nb O O O Ba Nb O O", "substrate_atoms": 24, "positions_from_the_learned_potential_A": [[1.96, 4.55, 7.31], [0.0, 0.17, 6.58], [0.01, 1.43, 8.7], [1.96, 2.78, 8.85], [1.96, 4.15, 10.8], [0.0, 0.04, 10.74], [0.0, 1.44, 12.72], [1.96, 2.78, 12.72], [1.96, 4.12, 14.68], [0.0, 0.0, 14.68], [0.0, 1.44, 16.64], [1.96, 2.78, 16.64], [1.96, 4.12, 18.59], [0.0, 0.0, 18.59], [0.0, 1.44, 20.55], [1.96, 2.78, 20.55], [1.96, 4.12, 22.5], [0.0, 0.0, 22.5], [3.91, 1.44, 24.44], [1.95, 2.78, 24.46], [1.94, 4.11, 26.43], [3.9, 5.53, 26.38], [0.08, 1.52, 28.19], [1.98, 2.88, 28.44], [0.82, 3.3, 41.42], [2.78, 1.9, 40.29], [0.82, 4.59, 40.14], [2.78, 4.81, 40.09], [0.82, 0.64, 38.6], [0.82, 3.44, 38.53], [2.78, 4.79, 37.15], [0.82, 2.0, 37.13], [2.78, 2.0, 37.09], [0.82, 3.39, 35.62], [0.82, 0.61, 35.62], [2.78, 2.01, 34.15], [0.82, 4.78, 34.12], [2.78, 4.78, 34.14], [0.82, 0.64, 32.69], [0.82, 3.43, 32.62], [2.72, 4.75, 30.98], [0.85, 1.93, 31.2], [2.79, 2.01, 31.3], [0.63, 0.54, 29.83]], "relaxed_positions_A": [[1.96, 4.55, 7.31], [0.0, 0.17, 6.58], [0.01, 1.43, 8.7], [1.96, 2.78, 8.85], [1.96, 4.15, 10.8], [0.0, 0.04, 10.74], [0.0, 1.44, 12.72], [1.96, 2.78, 12.72], [1.96, 4.12, 14.68], [0.0, 0.0, 14.68], [0.0, 1.44, 16.64], [1.96, 2.78, 16.64], [1.96, 4.12, 18.59], [0.0, 0.0, 18.59], [0.0, 1.44, 20.55], [1.96, 2.78, 20.55], [1.96, 4.12, 22.5], [0.0, 0.0, 22.5], [3.91, 1.45, 24.45], [1.95, 2.79, 24.47], [1.93, 4.12, 26.45], [3.89, 5.55, 26.39], [0.05, 1.54, 28.22], [1.96, 2.88, 28.45], [0.83, 3.27, 41.41], [2.79, 1.88, 40.27], [0.83, 4.57, 40.12], [2.79, 4.79, 40.07], [0.83, 0.62, 38.58], [0.83, 3.41, 38.52], [2.78, 4.77, 37.13], [0.83, 1.97, 37.11], [2.79, 1.98, 37.08], [0.83, 3.36, 35.61], [0.83, 0.58, 35.61], [2.79, 1.99, 34.14], [0.83, 4.77, 34.11], [2.78, 4.75, 34.12], [0.83, 0.63, 32.68], [0.82, 3.42, 32.59], [2.74, 4.74, 31.01], [0.88, 1.91, 31.2], [2.8, 2.02, 31.32], [0.61, 0.54, 29.83]], "largest_force_eV_per_A": 0.025}, "run_times": ["structure search with the learned potential PET-MAD and D3 (44 atoms): 117 s on 16 vCPUs (AMD EPYC).", "r²SCAN+rVV10 potentials and edges of a bulk crystal in our DFT code (4 atoms): 7 s on 16 vCPUs (Intel Xeon).", "HSE06 band edges of a bulk crystal in our DFT code (4 atoms): 6 s on 16 vCPUs (AMD EPYC).", "r²SCAN+rVV10 relaxation of a slab in our DFT code, 5 runs (20 to 44 atoms): 19 to 100 s each on 16 vCPUs (AMD EPYC, Intel Xeon).", "r²SCAN+rVV10 single point of a slab in our DFT code, 5 runs (20 to 44 atoms): 19 to 210 s each on 16 vCPUs (AMD EPYC, Intel Xeon)."]}